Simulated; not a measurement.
{"property": "nucleation of a metal on a surface: a small cluster, flat against heaped", "metal": "Cu", "atoms": 4, "substrate": "bare Si₀.₅Ge₀.₅(100), with buckled dimers (p(2×2))", "series": ["Cu clusters on bare Si₀.₅Ge₀.₅(100), with buckled dimers (p(2×2)), by the number of atoms", "Clusters of 4 atoms on bare Si₀.₅Ge₀.₅(100), with buckled dimers (p(2×2)), by the metal", "Clusters of 4 Cu atoms, by the substrate"], "slab": "The slab was cut from the bulk crystal, with 7 atomic layers and an H-capped back. The lowest 2 layers and their H are held. Its cell has 72 atoms. The alloy is one random arrangement, with each layer half Ge and every dimer Si–Ge, whereas Ge gathers at a real face.", "method": "Plane-wave PAW DFT, with a dipole correction, a 2×2 k-mesh shifted off Γ and 0.03 eV of Gaussian smearing, from which the energies are extrapolated to none. r²SCAN+rVV10 (cutoff 510 eV) chose the structures. PBEsol (510 eV) and rev-vdW-DF2 (510 eV) relaxed those again wherever they give a value, with no wider search. All are on r²SCAN+rVV10's lattice. HSE06+D3(BJ) (510 eV) gives single points on r²SCAN+rVV10's structures. In the DFT code each final energy had a search for lower electronic states with collinear spins, which doesn't try every magnetic order. There is no spin–orbit, zero-point or thermal term, and no vibrations were calculated. The free atom is in each method's lowest state, which needn't be the real atom's.", "search": "The learned potentials PET-MAD-S v1.6.0 and PET-OMat-S v1.0.0 (with D3) and a third one relaxed 450 random, grown and altered starts, and any that split or came within 4.3 Å of its periodic image was dropped. r²SCAN+rVV10 at 450 eV on a 1×1 k-mesh shifted off Γ began to relax 24 of their low structures, and went on with 9, of which 4 had the full settings. A potential also chose some of the relaxations' steps, but every structure here ends on DFT's own forces (at most 0.06 eV/Å, or 0.08 in the other relaxed methods).", "definitions": "A cluster is heaped if an atom sits on top of others, or stands over 1.2 Å above one and clearly further from the slab, so an upright one counts. Any other is called flat, and can be tilted, puckered or even three-dimensional. Either may be a saddle. One under which a bond of the slab has parted counts apart, as reacted. Reactions, alloying and defects weren't searched for. But for their difference, the energies are of the lower of flat and heaped, and a positive binding is a gain.", "known_errors": "This method missed our own marks against measurements. In r²SCAN+rVV10, dimers' binding on metals had a median error of 47% (0.09 eV; always guessing the measured median gives 34%), too strong in 6 of 14, with the right sign in 10 of 11 changes over 0.1 eV. Lone atoms' binding, nearly all on metals, had a median error of 26% (0.53 eV; always guessing the measured median gives 15%), too strong in 21 of 26, with the right sign in 48 of 62 changes over 0.1 eV. Whether the flat cluster of six is the lower gave the observed wetting in 50 of 59 pairs, and wrongly said 'wets' in 9 and 'does not wet' in 0, while guessing that metals alone are wetted gets 50. No nitride, silica or passivated face was among these. A search of twice the effort from another seed, on 25 random pairs of this sort, ended over 0.1 eV lower for 8 of 129 structures and as much higher for 1 (by at most 1.2 eV, or 11% of that one's binding against free atoms). It found 6 forms that the first hadn't, and missed 3. With a denser mesh (and a metal one layer thicker) or a wider sheet, the binding per atom of 12 clusters of four against free atoms moved by at most 0.09 eV (2%). Heaped less flat moved by at most 0.11 eV (10% of its mean size), but for one case whose new search missed the lowest heap, by 2.0 eV.", "doubts": ["Some of these results are doubtful; see the notes after them."], "note": "Its heaped form reaches 2.4 Å deeper than the flat one, into the surface or a hollow of it, and so isn't a mound on top.", "energies_eV": {"heaped less flat, for the whole cluster (positive if flat is lower)": {"r²SCAN+rVV10": 0.26, "PBEsol": 0.06, "rev-vdW-DF2": 0.26, "HSE06+D3(BJ)": 0.38}, "binding per atom, against lone adatoms": {"r²SCAN+rVV10": 0.42, "PBEsol": 0.52, "rev-vdW-DF2": 0.57, "HSE06+D3(BJ)": 0.49}, "binding of the last atom, against a lone adatom": {"r²SCAN+rVV10": 0.57, "PBEsol": 0.77, "rev-vdW-DF2": 0.86}, "energy per atom over the bulk metal": {"r²SCAN+rVV10": 0.64, "PBEsol": 0.63, "rev-vdW-DF2": 0.57}, "binding per atom, against free atoms": {"r²SCAN+rVV10": 3.5, "PBEsol": 3.45, "rev-vdW-DF2": 3.03, "HSE06+D3(BJ)": 3.04}, "binding against two clusters, of 2 and 2 atoms": {"r²SCAN+rVV10": 0.63, "PBEsol": 0.58, "rev-vdW-DF2": 0.54, "HSE06+D3(BJ)": 0.54}}, "agreement_on_the_sign": {"heaped less flat, for the whole cluster (positive if flat is lower)": "all 4 methods agree", "binding per atom, against lone adatoms": "all 4 methods agree"}, "structures_in_r²SCAN+rVV10": {"surface_cell_ang": [[11.07, 0.0], [0.0, 11.07]], "flat": {"shape": "planar", "raised_atoms": 0, "distances_between_neighbours_ang": [2.37, 2.37, 2.42, 2.43, 2.55], "each_atom's_nearest_in_the_slab_ang": ["Si 2.37, Ge 2.39, Si 2.49", "Si 2.42, Ge 2.60", "Si 2.42, Ge 2.61", "Si 2.37, Ge 2.40, Si 2.47"], "heights_over_the_clean_slab's_highest_atom_but_H_ang": [0.52, 0.32, 0.31, 0.5], "largest_move_of_a_slab_atom_but_H_ang": 0.74, "bader_charge_e": 0.29, "atoms'_Hirshfeld_moments_muB": [0.0, 0.0, 0.0, 0.0], "moment_of_the_cell_muB": 0.0, "highest_filled_and_lowest_empty_level_on_the_mesh_from_the_vacuum_eV": [-4.98, -4.49], "binding_within_the_cluster_lifted_off_and_frozen_eV": 6.46, "binding_of_that_frozen_cluster_to_the_slab_eV": 7.55, "distance_to_its_periodic_image_ang": 8.5, "atoms_from_its_middle_ang": ["Cu -0.92 0.88 0.11", "Cu 1.36 1.50 -0.09", "Cu -1.36 -1.49 -0.10", "Cu 0.92 -0.88 0.09"], "nearest_slab_atoms_ang": ["Si -0.39 3.00 -0.81", "Si 0.38 -3.01 -0.81", "Ge -3.08 0.35 -0.77", "Ge 3.10 -0.33 -0.75", "Si 1.43 -1.45 -2.26", "Si -1.40 1.43 -2.27", "Ge 1.38 4.27 -1.87", "Ge -1.37 -4.33 -1.87"]}, "heaped": {"shape": "three-dimensional", "raised_atoms": 1, "distances_between_neighbours_ang": [2.38, 2.43, 2.56, 2.63], "each_atom's_nearest_in_the_slab_ang": ["Si 2.42, Ge 2.50", "Si 2.28, Ge 2.51, Si 2.53", "Si 2.34, Si 2.41, Si 2.46, Ge 2.46, Ge 2.48, Ge 2.49", "Ge 2.35, Si 2.40, Si 2.41"], "heights_over_the_clean_slab's_highest_atom_but_H_ang": [0.37, 0.58, -2.09, 0.53], "largest_move_of_a_slab_atom_but_H_ang": 0.87, "bader_charge_e": 0.05, "atoms'_Hirshfeld_moments_muB": [0.0, 0.0, 0.0, 0.0], "moment_of_the_cell_muB": 0.0, "highest_filled_and_lowest_empty_level_on_the_mesh_from_the_vacuum_eV": [-5.04, -4.59], "binding_within_the_cluster_lifted_off_and_frozen_eV": 5.29, "binding_of_that_frozen_cluster_to_the_slab_eV": 8.45, "distance_to_its_periodic_image_ang": 8.4, "atoms_from_its_middle_ang": ["Cu -0.85 -0.55 0.52", "Cu -0.34 1.82 0.73", "Cu -0.28 -1.29 -1.94", "Cu 1.46 0.01 0.68"], "nearest_slab_atoms_ang": ["Si -0.06 3.90 -0.18", "Si 0.84 -2.18 -0.08", "Ge 3.70 0.41 0.05", "Si 1.99 -0.57 -1.60", "Si 0.51 0.86 -2.84", "Ge -2.42 -2.16 -2.79", "Ge -0.93 -0.61 -4.23", "Ge -0.97 -3.59 -1.28", "Ge -2.55 1.13 -0.23", "Si -0.94 2.30 -1.68"]}}, "states_in_HSE06+D3(BJ)": {"flat": {"moment_of_the_cell_muB": 0.0, "highest_filled_and_lowest_empty_level_on_the_mesh_from_the_vacuum_eV": [-5.04, -4.26]}, "heaped": {"moment_of_the_cell_muB": 0.0, "highest_filled_and_lowest_empty_level_on_the_mesh_from_the_vacuum_eV": [-5.11, -4.38]}, "clean slab": {"band_edges_from_the_vacuum_on_a_2x2_mesh_through_Gamma_eV": [-5.41, -4.6]}, "D3's_part_of_heaped_less_flat_which_can_jump_with_coordination_eV": -0.1}, "lone_adatom": {"binding_against_the_free_atom_eV": {"r²SCAN+rVV10": 3.08, "PBEsol": 2.92, "rev-vdW-DF2": 2.46, "HSE06+D3(BJ)": 2.55}, "in_r²SCAN+rVV10": {"each_atom's_nearest_in_the_slab_ang": ["Si 2.21, Ge 2.31, Si 2.46"], "heights_over_the_clean_slab's_highest_atom_but_H_ang": [0.69], "largest_move_of_a_slab_atom_but_H_ang": 0.65, "bader_charge_e": -0.01, "atoms'_Hirshfeld_moments_muB": [0.0], "moment_of_the_cell_muB": 1.0, "highest_filled_and_lowest_empty_level_on_the_mesh_from_the_vacuum_eV": [-5.02, -4.52]}}, "free_atom's_unpaired_electrons": {"r²SCAN+rVV10": 1.0, "PBEsol": 1.0, "rev-vdW-DF2": 1.0, "HSE06+D3(BJ)": 1.0}, "bulk_metal_cohesive_energy_eV": {"r²SCAN+rVV10": 4.14, "PBEsol": 4.08, "rev-vdW-DF2": 3.6}, "clean_slab_in_r²SCAN+rVV10": {"band_edges_from_the_vacuum_on_a_2x2_mesh_through_Gamma_eV": [-5.27, -4.82]}, "other_runs": "Those of the lone adatom, the clean slab and the other references are in this pair's record of two atoms, and each smaller cluster's in its own.", "notes_on_the_results": {"doubts": ["Under the heaped cluster of 3, a slab atom over 4.5 Å away moved by 0.6 Å, so its energy may include a change of the surface itself.", "An atom of the heaped cluster of 3 lies 2.1 Å below the slab's highest atom but H, and so in the surface or a hollow of it.", "An atom of the heaped cluster lies 2.1 Å below the slab's highest atom but H, and so in the surface or a hollow of it.", "The program questioned the state or energy of the clean slab in HSE06+D3(BJ) (dispersion_reference_change)."]}, "run_times": ["relaxations with a learned potential, and not DFT, 5 runs (76 atoms): 1 to 14 s each on one shared H100.", "search for a cluster's structures on the learned potential PET-MAD-S v1.6.0 (76 atoms): 567 s on 8 vCPUs (AMD EPYC).", "search for a cluster's structures on the learned potential PET-OMat-S v1.0.0 (76 atoms): 384 s on 8 vCPUs (AMD EPYC).", "r²SCAN+rVV10 points of a first look at a cluster, in the DFT code, 9 runs (76 atoms): 83 to 288 s each on 8 vCPUs (AMD EPYC, AMD EPYC 9755, Intel Xeon).", "r²SCAN+rVV10 points of a first look at a cluster (first steps chosen on PET-MAD-S v1.6.0, corrected to them), in the DFT code, 8 runs (76 atoms): 103 to 330 s each on 8 vCPUs (AMD EPYC, AMD EPYC 9755, Intel Xeon).", "r²SCAN+rVV10 points of a first look at a cluster (first steps chosen on PET-OMat-S v1.0.0, corrected to them), in the DFT code, 7 runs (76 atoms): 98 to 325 s each on 8 vCPUs (AMD EPYC, AMD EPYC 9755, Intel Xeon).", "r²SCAN+rVV10 points that relax a cluster, in the DFT code, 5 runs (76 atoms): 23 to 113 s each on 8 vCPUs (AMD EPYC, AMD EPYC 9755, Intel Xeon).", "r²SCAN+rVV10 points that relax a cluster (first steps chosen on PET-OMat-S v1.0.0, corrected to them), in the DFT code, 3 runs (76 atoms): 36 to 83 s each on 8 vCPUs (AMD EPYC, AMD EPYC 9755).", "r²SCAN+rVV10 points that relax a cluster (first steps chosen on PET-MAD-S v1.6.0, corrected to them), in the DFT code (76 atoms): 76 s on 8 vCPUs (AMD EPYC).", "r²SCAN+rVV10 points that relax a cluster, with the search for lower states, in the DFT code, 2 runs (76 atoms): 253 to 315 s each on 16 vCPUs (AMD EPYC).", "r²SCAN+rVV10 points that relax a cluster, with the search for lower states (first steps chosen on PET-OMat-S v1.0.0, corrected to them), in the DFT code, 2 runs (76 atoms): 271 to 390 s each on 16 vCPUs (AMD EPYC).", "PBEsol points that relax a cluster, with the search for lower states, in the DFT code, 2 runs (76 atoms): 196 to 216 s each on 16 vCPUs (Intel Xeon, Intel Xeon 6975P-C).", "rev-vdW-DF2 points that relax a cluster, with the search for lower states, in the DFT code, 2 runs (76 atoms): 212 to 619 s each on 16 vCPUs (Intel Xeon).", "HSE06+D3(BJ) single point of a cluster on its slab, with the search for lower states, in the DFT code, 2 runs (76 atoms): 45 to 47 s each on one H100.", "r²SCAN+rVV10 single points of a cluster lifted off its slab, with the search for lower states, in the DFT code, 2 runs (4 atoms): 130 to 416 s each on 8 vCPUs (AMD EPYC 9755, Intel Xeon)."]}